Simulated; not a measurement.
{"material": "perovskite SrTiO₃ with 2 Y for Sr and 2 Al for Ti in 8 formula units, with its cations in a quasi-random order, stress-free", "wanted": "its energy against competing phases", "series": ["perovskite SrTiO₃ with 2 M for Sr and 2 Al for Ti in 8 formula units, with its cations in a quasi-random order, stress-free: M changes", "perovskite SrTiO₃ with n times 1 Y for Sr and 1 Al for Ti, with its cations in a quasi-random order, stress-free: the share changes", "perovskite ATiO₃ with 2 Y for A and 2 Al for Ti in 8 formula units, with its cations in a quasi-random order, stress-free: A changes"], "method": "Plane-wave PAW DFT in VASP 6.6.1 (a patched build, r10), at 0 K and without spin, in a neutral periodic cell, Sr₆Y₂Ti₆Al₂O₂₄. It has a cutoff of 600 eV, mostly the GW potentials, a correction for Pulay stress, and 8 k-points, moved a quarter of a step off Γ. Its cations' order is the one in that cell whose pair correlations are nearest to a random alloy's. The learned potential PET-MAD searched for distortions from 34 shaken starts, and PBEsol relaxed its lowest 2 minima and went on from the lowest. As the cell repeats, its added Y and Al atoms form endless rows of sites under 4 Å apart. Each functional relaxed the atoms and the lattice itself, and went on downhill wherever a vibration at Γ was unstable, alone or with a strain, whose stiffness was taken from the learned potential. So only distortions with this cell's period were tried. Each other phase has its own search and relaxations, in a cell and on a k-mesh of its own. HSE06's energies are for the r²SCAN+rVV10 structures, as PBEsol's on a fine k-mesh plus the hybrid's change from it on a coarse one.", "definitions": "A formula unit is that of the undoped host, SrTiO₃, with its share of any added or missing atoms. Energies have no zero-point or thermal part, and no surfaces. A cell's framework is the bonds of the cations on Ti's sites, up to 1.3 times each one's mean length. The cell counts as its phase while it keeps most of the ideal framework's bonds, gains few others, and keeps roughly its shape, so it may be tilted, distorted, or rebuilt around a dopant. Coordinations are Hoppe's effective ones. Other compounds of these elements, which weren't tried, may lie lower.", "known_errors": ["These energies have no check against measurements for such oxides.", "In four cases, finer k-meshes moved these energies by up to 1.5 meV per formula unit (6% of that difference), and HSE06's by up to 4 meV (1% of that one).", "A doped cell is one arrangement, and not an average over them. So the arrangement, and the cell's shape, can decide the sign of a change, and of a trend with the share.", "The learned potential slightly favours polar forms. Of the first 135 cells that were searched again from another seed, two ended lower, by 1 and 4 meV per formula unit. "], "a_formula_unit_could_split_into": {"perovskite SrTiO₃": 0.75, "perovskite YAlO₃": 0.25}, "its energy over the compounds into which it could split, in meV per formula unit": {"r²SCAN+rVV10": 164.6, "PBEsol": 147.3, "LDA": 142.1, "HSE06": 171.7, "methods_agree_on_the_sign": "yes"}, "each_phase_in_r²SCAN+rVV10": {"perovskite": {"space_group": "P1", "a_b_c_A": [3.846, 3.849, 3.838], "volume_per_formula_unit_A3": 56.82, "mean_bond_A_and_coordination": {"Y": [2.476, 8.6], "Sr": [2.666, 10.2], "Ti": [1.946, 5.9], "Al": [1.921, 6.0]}, "framework's_bonds": {"ideal": 48, "lost": 0, "new": 0}, "largest_shift_from_an_ideal_site_A": 0.53, "HSE06_gap_eV": 3.7}, "perovskite SrTiO₃": {"space_group": "Cc", "a_b_c_A": [3.899, 3.899, 3.894], "volume_per_formula_unit_A3": 59.2, "mean_bond_A_and_coordination": {"Sr": [2.743, 11.7], "Ti": [1.949, 5.9]}, "framework's_bonds": {"ideal": 24, "lost": 0, "new": 0}, "largest_shift_from_an_ideal_site_A": 0.13, "HSE06_gap_eV": 3.49}, "perovskite YAlO₃": {"space_group": "Pnma", "a_b_c_A": [3.705, 3.705, 3.681], "volume_per_formula_unit_A3": 50.53, "mean_bond_A_and_coordination": {"Y": [2.368, 7.5], "Al": [1.902, 6.0]}, "framework's_bonds": {"ideal": 24, "lost": 0, "new": 0}, "largest_shift_from_an_ideal_site_A": 0.45, "HSE06_gap_eV": 7.38}}, "run_times": ["a search with the learned potential PET-MAD, 3 runs (20 to 40 atoms): 88 to 237 s each on 16 vCPUs (AMD EPYC, Intel Xeon).", "PBEsol relaxation in VASP, 3 runs (40 atoms): 278 to 410 s each on 32 vCPUs (AMD EPYC, Intel Xeon).", "PBEsol forces on displaced atoms in VASP, 13 runs (40 atoms): 933 to 2,184 s each on 32 vCPUs (AMD EPYC, Intel Xeon).", "r²SCAN+rVV10 relaxation in VASP, 2 runs (40 atoms): 817 to 1,204 s each on 32 vCPUs (AMD EPYC).", "PBEsol permittivity and Born charges by perturbation theory in VASP, 2 runs (40 atoms): 1,471 to 2,002 s each on 32 vCPUs (AMD EPYC).", "r²SCAN+rVV10 forces on displaced atoms in VASP, 7 runs (40 atoms): 652 to 1,212 s each on 32 vCPUs (AMD EPYC, Intel Xeon).", "r²SCAN+rVV10 relaxation under constant forces in VASP, 3 runs (40 atoms): 840 to 1,341 s each on 32 vCPUs (AMD EPYC).", "r²SCAN+rVV10 levels on a fine mesh in VASP (40 atoms): 687 s on 32 vCPUs (AMD EPYC).", "PBEsol relaxation under constant forces in VASP, 2 runs (40 atoms): 272 to 571 s each on 32 vCPUs (AMD EPYC, Intel Xeon).", "PBEsol levels on a fine mesh in VASP, 2 runs (40 atoms): 413 to 610 s each on 32 vCPUs (AMD EPYC).", "LDA relaxation in VASP (40 atoms): 455 s on 32 vCPUs (AMD EPYC).", "LDA forces on displaced atoms in VASP, 5 runs (40 atoms): 141 to 959 s each on 32 vCPUs (AMD EPYC, Intel Xeon).", "LDA permittivity and Born charges by perturbation theory in VASP (40 atoms): 1,614 s on 32 vCPUs (Intel Xeon).", "LDA relaxation under constant forces in VASP, 2 runs (40 atoms): 222 to 286 s each on 32 vCPUs (AMD EPYC, Intel Xeon).", "LDA levels on a fine mesh in VASP (40 atoms): 660 s on 32 vCPUs (AMD EPYC).", "HSE06 single point in VASP, 3 runs (20 to 40 atoms): 238 to 1,051 s each on 32 vCPUs (AMD EPYC).", "dielectric-dependent hybrid single point in VASP (40 atoms): 650 s on 32 vCPUs (AMD EPYC).", "PBEsol relaxation in VASP, 4 runs (20 atoms): 72 to 316 s each on 16 vCPUs (AMD EPYC).", "PBEsol forces on displaced atoms in VASP, 4 runs (20 atoms): 243 to 1,289 s each on 16 vCPUs (AMD EPYC, Intel Xeon).", "r²SCAN+rVV10 relaxation in VASP, 3 runs (20 atoms): 293 to 1,237 s each on 16 vCPUs (AMD EPYC).", "PBEsol permittivity and Born charges by perturbation theory in VASP, 2 runs (20 atoms): 324 to 1,308 s each on 16 vCPUs (AMD EPYC).", "r²SCAN+rVV10 forces on displaced atoms in VASP, 5 runs (20 atoms): 353 to 840 s each on 16 vCPUs (AMD EPYC, Intel Xeon).", "LDA relaxation in VASP, 2 runs (20 atoms): 111 to 856 s each on 16 vCPUs (AMD EPYC).", "LDA forces on displaced atoms in VASP, 3 runs (20 atoms): 135 to 312 s each on 16 vCPUs (AMD EPYC, Intel Xeon).", "PBEsol levels on a fine mesh in VASP, 2 runs (20 atoms): 95 to 176 s each on 16 vCPUs (AMD EPYC)."]}